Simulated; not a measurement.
{"title": "Diffusion of Rh through C49 TiSi₂, as an interstitial", "series": ["Guests in C49 TiSi₂, between the sites", "Rh in silicides, between the sites"], "method": "Plane-wave PAW DFT in our DFT code, in a neutral periodic cell of the ideal crystal, of fixed size, at 0 K, with no zero-point energy or spin–orbit coupling. The learned potential PET-OMat-S 1.0 proposed starting structures, and gives none of the values. r²SCAN relaxed them with quicker settings: a 2×2×2 k-mesh, a smearing of 0.2 eV, coarser grids, larger cores for a host's late metals, and plane waves that fade out around 390 eV. r²SCAN's energies are single points at those structures, on a 5×5×5 mesh (interpolated from a coarser one) with that cutoff at 450 eV and a search for lower electronic and magnetic states, and are extrapolated from a smearing of 0.1 eV to none. PBEsol, RPBE and optB86b-vdW gave single points on the coarse mesh, with spin only where r²SCAN has moments and with those structures stretched to each one's own lattice, and take r²SCAN's correction for the mesh.", "search": "The potential found 19 forms and tried 87 paths between them. r²SCAN then made 21 relaxations, screened the saddles that could matter by single points, and made 23 climbing-image elastic bands, from bent starts. No saddle's vibrations were calculated. The search lets the guest push out a host atom that stays near, but adds no other defect to the ideal crystal. This is diffusion through the perfect lattice, while in a real film grain boundaries are often much faster.", "definitions": "The migration barrier is the highest saddle of the lowest path found on which the guest can travel without end, over the defect's lowest form. The highest saddle over the guest's own element is the solution energy plus the barrier. The guest comes from face-centred cubic Rh. A relaxation volume is by how much the defect would swell the crystal at a fixed shape (which the bulk modulus also assumes), and directions are on the conventional cell's three axes.", "known_errors": "Interstitials' barriers in compounds haven't been checked against measurements. In tests, a final mesh 1.6 times as dense moved 9 barriers by 0.01 eV on average (0.4% of their size, and 0.03 eV at most), and 21 vacancies' formation energies by 0.03 eV on average (1.4% of their size, and 0.13 eV at most). Cells of twice the size moved 14 barriers by 0.09 eV on average (3.0% of their size, and 0.39 eV at most), and 12 vacancies' formation energies by 0.07 eV on average (2.3% of their size, and 0.29 eV at most). VASP in our DFT code's place moved 7 barriers by 0.01 eV on average (0.3% of their size, and 0.02 eV at most), and 4 vacancies' formation energies by 0.01 eV on average (0.3% of their size, and 0.02 eV at most). The search can miss a lower path or form. Of 53 routes that a test searched again, twice as hard and with other potentials, 4 ended with a saddle or a resting form over 0.1 eV lower, and 2 with one that much higher, by up to 23% of the barrier. ", "host": {"name": "C49 TiSi₂", "structure": "ZrSi₂ type (C49)", "space_group": "Cmcm (63)", "r²SCAN lattice constants, Å": [3.527, 13.514, 3.565], "r²SCAN bulk modulus, GPa": 139, "supercell": "120 sites, at least 13.2 Å from their images", "formation energy, eV per atom": {"r²SCAN": -0.55, "PBEsol": -0.67, "RPBE": -0.52, "optB86b-vdW": -0.57}, "r²SCAN mean Bader charges, e": {"Ti": 1.25, "Si": -0.62}, "r²SCAN chemical potentials, in eV from the pure elements'": {"Ti-rich (where Si vacancies cost nothing)": {"Ti": -0.25, "Si": -0.71}, "Si-rich": {"Ti": -1.66, "Si": 0.0}}}, "values": {"migration barrier, eV": {"r²SCAN": 3.16, "PBEsol": 3.1, "RPBE": 2.94, "optB86b-vdW": 3.02}, "solution energy, eV": {"r²SCAN": 0.31, "PBEsol": 0.6, "RPBE": 0.3, "optB86b-vdW": 0.5}, "highest saddle over the guest's own element, eV": {"r²SCAN": 3.46, "PBEsol": 3.7, "RPBE": 3.24, "optB86b-vdW": 3.52}, "directions": "That barrier is for travel within the (0 1 0) plane or any equivalent.", "migration barrier in all three dimensions (an upper bound), eV": {"r²SCAN": 4.45, "PBEsol": 4.42, "RPBE": 4.12, "optB86b-vdW": 4.27}, "agreement": "r²SCAN, PBEsol, RPBE and optB86b-vdW put the migration barrier from 2.94 to 3.16 eV, a spread of 7% of r²SCAN's value."}, "rates": {"about": "Each is log₁₀ of a rate in s⁻¹, as ν exp(−E/kT) with that functional's energy. ν is 4.9 THz, the frequency in a sine-shaped well of the limiting hop's r²SCAN height, length and mass. That leaves out the entropy and the number of equivalent hops, which can add two or more decades, and an error of 0.1 eV is 0.75 decades at 400 °C.", "one interstitial's passages over the highest saddle": {"100 °C": {"r²SCAN": -30.0, "PBEsol": -29.1, "RPBE": -27.0, "optB86b-vdW": -28.1}, "400 °C": {"r²SCAN": -11.0, "PBEsol": -10.5, "RPBE": -9.3, "optB86b-vdW": -9.9}, "800 °C": {"r²SCAN": -2.1, "PBEsol": -1.9, "RPBE": -1.1, "optB86b-vdW": -1.5}}}, "the lowest form, in r²SCAN": {"form": "The guest lies off the sites, 1.86 Å from the nearest.", "guest's nearest atoms' distances, Å": {"Si": [2.2, 2.22, 2.22, 2.24, 2.24], "Ti": [2.8]}, "guest's Bader charge, e": -2.8, "guest's Bader volume, Å³": 20.5, "guest's moment, μB": 0.0, "relaxation volume, Å³": 24.1, "atoms around the guest (x y z from it, Å)": "Si 0.00 2.20 0.00; Si 2.08 -0.78 0.00; Si -2.08 -0.78 0.00; Si 0.00 -0.81 2.09; Si 0.00 -0.80 -2.09; Ti 0.00 -2.80 0.00; Ti 1.79 1.27 1.84; Ti 1.79 1.27 -1.84; Ti -1.79 1.27 1.84; Ti -1.79 1.27 -1.84"}, "the highest saddle, in r²SCAN": {"on a hop in which": "an atom of Si moves 1.87 Å and an atom of Si moves 1.85 Å", "guest's nearest atoms' distances, Å": {"Si": [2.25, 2.26, 2.35, 2.48, 2.57, 2.69], "Ti": [2.68, 2.7, 2.82]}, "guest's moment, μB": 0.0, "relaxation volume, Å³": 24.8, "atoms around the guest (x y z from it, Å)": "Si -2.06 0.61 0.67; Si -0.74 -0.78 1.99; Si 1.60 -0.10 -1.72; Si 1.65 -0.06 1.85; Si -1.89 -0.12 -1.73; Ti -0.26 2.00 -1.77; Si 1.47 2.25 0.11; Ti 1.61 -2.16 0.14; Ti -0.24 1.97 2.01; Ti -2.01 -2.12 0.13; Si -0.20 -2.55 -1.64; Si 3.34 -0.09 0.10; Si -1.97 2.83 0.10; Si -0.19 -0.07 -3.48"}, "path": {"about": "Energies here are r²SCAN's with the quicker settings, over form A, which is the lowest with the final ones. These hops can be repeated without end, and each round advances the guest by 3.53 Å along [1 0 0] on average.", "forms": {"A": {"energy, eV": 0.0, "form": "The guest lies off the sites, 1.86 Å from the nearest."}, "B": {"energy, eV": 2.25, "form": "The guest is on a site of Si, 0.21 Å from its centre. An atom of Si (2.2 Å from the guest) lies off the sites, 2.17 Å from an atom of Si."}, "C": {"energy, eV": 2.2, "form": "The guest is on a site of Si, 0.3 Å from its centre. An atom of Si (2.2 Å from the guest) lies off the sites, 2.17 Å from an atom of Si."}}, "hops": [{"from": "A", "to": "B", "in which": "the guest moves 1.9 Å and an atom of Si moves 1.76 Å", "top, eV": 2.75}, {"from": "B", "to": "C", "in which": "an atom of Si moves 1.87 Å and an atom of Si moves 1.85 Å", "top, eV": 3.16}, {"from": "C", "to": "B", "in which": "an atom of Si moves 1.87 Å and an atom of Si moves 1.85 Å", "top, eV": 3.16}, {"from": "B", "to": "A", "in which": "the guest moves 1.9 Å and an atom of Si moves 1.76 Å", "top, eV": 2.75}]}, "run_times": ["r²SCAN relaxation of the perfect supercell, in our DFT code (120 atoms): 64 s on 16 vCPUs (AMD EPYC).", "r²SCAN single points at the full cutoff, on the fine mesh with a search for lower electronic states, and on the coarse mesh, in our DFT code, 7 runs (120 to 121 atoms): 31 to 40 s each on one H100.", "single points in PBEsol, RPBE, optB86b-vdW, in our DFT code, 2 runs (120 to 121 atoms): 9 to 28 s each on one H100.", "relaxations of a reference crystal or molecule in each functional, in our DFT code, 8 runs (1 to 8 atoms): 6 to 66 s each on 8 vCPUs (AMD EPYC).", "a search for forms and paths with the learned potential PET-OMat-S 1.0, which only proposes structures (121 atoms): 900 s on 8 vCPUs (AMD EPYC).", "a stretch of the search for the lowest path, which is many r²SCAN relaxations and elastic bands, in our DFT code (121 atoms): 543 s on one H100."]}